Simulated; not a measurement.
{"material": "P-6m2 LiPd(0001) on P-3m1 Ge₂Sb₂Te₅(0001)", "family": "metals on semiconductors and insulators", "design": {"substrate": "Ge2Sb2Te5", "film": "LiPd", "fit": 1}, "method": "One abrupt interface between two stoichiometric slabs in vacuum, at 0 K, with the film strained to the substrate. Indices are on the axes of each space group's standard setting. Each crystal was relaxed beforehand in r²SCAN+rVV10 in VASP. The learned potential PET-MAD ranked its faces and endings, and with D3 chose the arrangement, and but for magnetic metals and some other magnets set the film's thinning and inner displacements and each slab's far face, which DFT holds as they are. r²SCAN+rVV10 in our DFT code (PAW, 480 eV, dipole correction) relaxed up to 6 Å on each side of the interface, and the same atoms of each slab alone, for up to three pairs of endings. The values are those of the pair with the highest work of separation less the cost of its two cuts, which is the potential's less what the bare slabs gain in DFT. Band edges are those of the unstrained bulk crystals in HSE06, plus any spin–orbit shift from r²SCAN in VASP, lined up by the atoms' potentials in each slab's middle, and followed to the interface along any field there.", "check_against_measurements": {"summary": "The barriers were compared with published measurements on 249 pairs, whatever face was measured and with a pair's two barriers related by its measured gap, and were 0.45 eV off for electrons and 0.53 for holes (root mean square), with the largest misses on wide gaps. Their differences between two substrates under one metal beat predicting none, though for electrons only narrowly without the gaps of over 5 eV, but those between two metals on one substrate didn't: they were 0.44 eV off against 0.38, though 70% of those measured at 0.2 eV or more had the right sign. The works were compared with those of 62 pairs, mostly from liquid drops on ceramics or glass and then raised by 28% (the median by which the solid metals' calculated surface energies exceed their liquids' measured surface tensions), and were 0.76 J/m² too high on average, most of all on nitrides, SiC and diamond, and their differences were worse than predicting none (1.04 against 0.54 J/m²). The dipole is unchecked. Where two metals' barriers were calculated to differ by 0.65 eV or more, the measured difference was typically a third of that, so a ranking of metals is the calculation's, and may not hold in real contacts. The 25 electron barriers that were calculated at 0.6 eV or less, with 1.5 eV or more for holes, were 0.5 eV too low on average. About a fifth of the library was added after this comparison: most of its magnets, ordered alloys and semimetals, every crystal of over 24 atoms, and those with Pr, Nd or a noble gas. Eleven electron barriers with those metals, seven of them Cr's, were then 0.77 eV off, or 0.43 without Cr on BN, which was 2.2 eV too low. Three more were stopped unfinished.", "properties": {"electron barrier": {"bar": "missed, with an error in a change of substrate of 0.63 eV, against a bar of 0.40 and 1.31 for predicting no change", "least_change_taken_as_resolved": "0.65 eV"}, "hole barrier": {"bar": "missed, with an error in a change of substrate of 0.80 eV, against a bar of 0.40 and 1.71 for predicting no change", "least_change_taken_as_resolved": "0.8 eV"}}, "failed": {"a barrier's change between two metals on one substrate": "an error of 0.44 eV, against a bar of 0.40 and 0.38 for predicting no change", "work of separation": "an error in a change of 1.04 J/m², against a bar of 0.45 and 0.54 for predicting no change"}}, "known_limit": "Against measurements of liquid metals on crystals with a gap, this method's works of separation did worse than predicting no change. They are those of ideal, clean faces, and can be many times the measured ones, above all on diamond, SiC and nitrides.", "warnings": ["Spin–orbit coupling may close or invert Ge₂Sb₂Te₅'s gap, which these edges don't allow for, so they may be out by a few tenths of an eV.", "Ge₂Sb₂Te₅ is a small ordered cell, which stands for a crystal whose mixed atoms are usually disordered. Its gap and band edges may differ from a random one's by a few tenths of an eV.", "Nothing tests how far the two crystals would react in time, or whether this interface could be grown. Other faces, endings or oxygen contents can give very different values."], "caution": "Some of these results are doubtful; see the notes after them.", "substrate": {"formula": "Ge2Sb2Te5", "space_group": "P-3m1", "lattice_lengths_A": [4.243, 4.243, 17.33], "face": "(0001)", "cells_in_the_ending": 1, "outer_planes_before_relaxing": "Te, Sb at 1.7 Å", "on_the_relaxed_bare_face": "each element's outermost atom lies at a depth of 0.0 Å for Te, 1.7 Å for Sb and 5.4 Å for Ge", "hse06_gap_eV": 0.33, "r2scan_rvv10_gap_without_spin_orbit_coupling_eV": 0.37, "spin_orbit_coupling_included": true, "bare_ionisation_energy_eV": 4.66, "bare_electron_affinity_eV": 4.33}, "film": {"formula": "LiPd", "space_group": "P-6m2", "lattice_lengths_A": [2.76, 2.76, 4.127], "face": "(0001)", "cells_in_the_ending": 1, "outer_planes_before_relaxing": "Pd, Li at 2.1 Å", "on_the_relaxed_bare_face": "each element's outermost atom lies at a depth of 0.0 Å for Pd and 2.0 Å for Li", "note": "The lattice lengths are the unstrained crystal's, and the bare levels the strained film's.", "bare_work_function_eV": 5.27}, "fit": "7 cells of LiPd(0001) on 3 of Ge₂Sb₂Te₅(0001), with [41-50] along [1-100], in 46.8 Å² and 96 atoms; the film is strained by +0.6% and +0.6% in the plane and −0.2% along its normal", "values": {"electron_barrier_eV": 0.28, "hole_barrier_eV": 0.05, "work_of_separation_J_per_m2": 1.16, "shortest_distance_across_A": 2.63, "interface_dipole_eV": 0.67}, "standard_errors": {"electron_barrier_eV": 0.2, "hole_barrier_eV": 0.2, "interface_dipole_eV": 0.2}, "definitions": {"electron_barrier_eV": "The substrate's conduction edge less the Fermi level.", "hole_barrier_eV": "The Fermi level less the substrate's valence edge.", "work_of_separation_J_per_m2": "The energy to part the interface into two relaxed slabs, with the film still strained.", "shortest_distance_across_A": "The shortest distance between an atom of the substrate and one of the film.", "interface_dipole_eV": "How far joining raises the film's levels against the substrate's, from where a common vacuum level puts them.", "standard_errors": "Rough allowances for tied endings, a field in a slab, charge in r²SCAN's bands or a semimetal's gap on the k-mesh. They aren't statistical, and leave out the method's own error."}, "search": ["the learned potential PET-MAD, with D3's dispersion, relaxed 32 placings of 2 pairs of endings, and has a work of separation of 1.37 J/m² for this one", "Ge₂Sb₂Te₅ ends, before relaxing and in one cell of its face, in Te, Sb at 1.7 Å", "LiPd ends, before relaxing and in one cell of its face, in Pd, Li at 2.1 Å"], "other_endings": ["in the same DFT with LiPd ending in Li, Pd at 2.1 Å, which ranks 0.09 J/m² behind: electron barrier −0.27 eV, hole barrier 0.60 eV, dipole −0.35 eV and work of separation 1.08 J/m², with a bare work function of 3.71 eV for LiPd and Li–Te nearest across (its joined cell's furthest atom, of Li, moved 0.29 Å; less sure, for charge in r²SCAN's own bands and a negative barrier)"], "bonding": "shortest distance across 2.63 Å (Pd–Te, the film's atom first); contacts within 1.17 times their covalent radii and 0.7 Å of both atoms' shortest: Pd–Te 15.0 per nm² at 2.63–2.75 Å", "structure": {"cell_A": [[0.0, 7.35, 0.0], [-6.365, -3.675, 0.0], [0.0, 0.0, 57.6]], "symbols": "Te Sb Te Ge Te Ge Te Sb Te Te Sb Te Ge Te Ge Te Sb Te Te Sb Te Ge Te Ge Te Sb Te Te Sb Te Ge Te Ge Te Sb Te Te Sb Te Ge Te Ge Te Sb Te Te Sb Te Ge Te Ge Te Sb Te Li Pd Li Pd Li Pd Li Pd Li Pd Li Pd Li Pd Li Pd Li Pd Li Pd Li Pd Li Pd Li Pd Li Pd Li Pd Li Pd Li Pd Li Pd Li Pd Li Pd Li Pd", "substrate_atoms": 54, "positions_from_the_learned_potential_A": [[-2.12, 1.23, 6.85], [-4.24, 0.0, 8.56], [-4.24, 2.45, 10.57], [-2.12, 1.22, 12.23], [-4.24, -0.0, 13.95], [-4.24, 2.45, 15.67], [-2.12, 1.22, 17.33], [-4.24, -0.0, 19.36], [-4.24, 2.45, 21.06], [-2.12, 1.22, 24.17], [-4.24, -0.0, 25.87], [-4.24, 2.45, 27.9], [-2.12, 1.22, 29.56], [-4.24, -0.0, 31.28], [-4.24, 2.45, 33.0], [-2.11, 1.24, 34.65], [-4.23, 0.01, 36.65], [-4.24, 2.46, 38.48], [-4.24, -2.45, 6.85], [-6.36, -3.67, 8.56], [-6.36, -1.22, 10.57], [-4.24, -2.45, 12.23], [0.0, 0.0, 13.95], [0.0, 2.45, 15.67], [-4.24, -2.45, 17.33], [0.0, 0.0, 19.36], [0.0, 2.45, 21.06], [-4.24, -2.45, 24.17], [0.0, 0.0, 25.87], [0.0, 2.45, 27.9], [-4.24, -2.45, 29.56], [0.0, 0.0, 31.28], [0.0, 2.45, 33.0], [-4.26, -2.44, 34.65], [-0.0, 7.32, 36.63], [-0.01, 2.44, 38.3], [-6.36, 1.23, 6.85], [-2.12, 3.68, 8.56], [-2.12, -1.22, 10.57], [-6.36, 1.22, 12.23], [-2.12, 3.67, 13.95], [-2.12, 6.12, 15.67], [-6.36, 1.22, 17.33], [-2.12, 3.67, 19.36], [-2.12, 6.12, 21.06], [-6.36, 1.22, 24.17], [-2.12, 3.67, 25.87], [-2.12, 6.12, 27.9], [-6.36, 1.22, 29.56], [-2.12, 3.67, 31.28], [-2.12, 6.12, 33.0], [-0.0, 4.88, 34.64], [-2.14, 3.68, 36.64], [-2.12, -1.22, 38.47], [-1.17, 1.46, 50.75], [-0.86, -0.12, 48.85], [-1.17, 1.46, 46.8], [-0.86, -0.12, 44.79], [-1.2, 1.42, 42.8], [-0.87, -0.08, 40.65], [-4.8, -1.69, 50.75], [-4.5, 4.08, 48.85], [-4.81, -1.69, 46.8], [-4.5, 4.08, 44.79], [-4.77, -1.7, 42.8], [-4.52, 4.12, 40.66], [-5.71, 3.03, 50.75], [-5.41, 1.46, 48.85], [-5.72, 3.03, 46.8], [-5.41, 1.47, 44.8], [-5.71, 3.06, 42.7], [-5.46, 1.45, 40.7], [-2.07, -1.17, 50.75], [-1.77, 4.61, 48.85], [-2.08, -1.17, 46.8], [-1.79, 4.62, 44.79], [-2.08, -1.17, 42.67], [-1.78, 4.58, 40.68], [-2.98, 3.56, 50.75], [-2.68, 1.98, 48.85], [-2.99, 3.56, 46.8], [-2.69, 1.99, 44.79], [-2.99, 3.53, 42.71], [-2.68, 1.97, 40.68], [-3.89, 0.93, 50.75], [-3.59, -0.64, 48.85], [-3.9, 0.93, 46.8], [-3.59, -0.63, 44.79], [-3.93, 0.93, 42.72], [-3.64, -0.63, 40.67], [-0.26, 4.08, 50.75], [-6.32, -1.17, 48.85], [-0.26, 4.08, 46.8], [-6.32, -1.16, 44.8], [-0.29, 4.12, 42.82], [-6.34, -1.15, 40.9]], "relaxed_positions_A": [[-2.12, 1.23, 6.85], [-4.24, 0.0, 8.56], [-4.24, 2.45, 10.57], [-2.12, 1.22, 12.23], [-4.24, 0.0, 13.95], [-4.24, 2.45, 15.67], [-2.12, 1.22, 17.33], [-4.24, 0.0, 19.36], [-4.24, 2.45, 21.06], [-2.12, 1.22, 24.17], [-4.24, 0.0, 25.87], [-4.24, 2.45, 27.9], [-2.12, 1.22, 29.56], [-4.24, 0.0, 31.28], [-4.24, 2.45, 33.0], [-2.1, 1.24, 34.64], [-4.23, 0.03, 36.68], [-4.24, 2.47, 38.53], [-4.24, -2.45, 6.85], [-6.36, -3.67, 8.56], [-6.36, -1.22, 10.57], [-4.24, -2.45, 12.23], [0.0, 0.0, 13.95], [0.0, 2.45, 15.67], [-4.24, -2.45, 17.33], [0.0, 0.0, 19.36], [0.0, 2.45, 21.06], [-4.24, -2.45, 24.17], [0.0, 0.0, 25.87], [0.0, 2.45, 27.9], [-4.24, -2.45, 29.56], [0.0, 0.0, 31.28], [0.0, 2.45, 33.0], [-4.26, -2.43, 34.64], [0.01, 7.33, 36.67], [-0.0, 2.45, 38.32], [-6.36, 1.23, 6.85], [-2.12, 3.68, 8.56], [-2.12, -1.22, 10.57], [-6.36, 1.22, 12.23], [-2.12, 3.67, 13.95], [-2.12, 6.12, 15.67], [-6.36, 1.22, 17.33], [-2.12, 3.67, 19.36], [-2.12, 6.12, 21.06], [-6.36, 1.22, 24.17], [-2.12, 3.67, 25.87], [-2.12, 6.12, 27.9], [-6.36, 1.22, 29.56], [-2.12, 3.67, 31.28], [-2.12, 6.12, 33.0], [-0.0, 4.87, 34.65], [-2.15, 3.68, 36.67], [-2.11, -1.21, 38.5], [-1.17, 1.46, 50.83], [-0.87, -0.12, 48.93], [-1.18, 1.46, 46.88], [-0.87, -0.13, 44.85], [-1.2, 1.42, 42.84], [-0.87, -0.09, 40.68], [-4.81, -1.69, 50.83], [-4.51, 4.08, 48.93], [-4.82, -1.69, 46.88], [-4.51, 4.08, 44.85], [-4.78, -1.69, 42.84], [-4.53, 4.11, 40.71], [-5.72, 3.03, 50.83], [-5.42, 1.46, 48.93], [-5.72, 3.03, 46.88], [-5.42, 1.46, 44.85], [-5.72, 3.05, 42.73], [-5.46, 1.43, 40.74], [-2.08, -1.17, 50.83], [-1.78, 4.61, 48.93], [-2.09, -1.17, 46.88], [-1.8, 4.61, 44.85], [-2.09, -1.17, 42.68], [-1.77, 4.57, 40.71], [-2.99, 3.56, 50.83], [-2.69, 1.98, 48.93], [-3.0, 3.56, 46.88], [-2.7, 1.98, 44.85], [-3.0, 3.53, 42.74], [-2.67, 1.97, 40.72], [-3.9, 0.93, 50.83], [-3.6, -0.64, 48.93], [-3.91, 0.93, 46.88], [-3.59, -0.64, 44.85], [-3.93, 0.93, 42.74], [-3.65, -0.65, 40.7], [-0.26, 4.08, 50.83], [-6.33, -1.17, 48.93], [-0.27, 4.08, 46.88], [-6.33, -1.17, 44.87], [-0.3, 4.1, 42.85], [-6.34, -1.17, 40.95]], "largest_force_eV_per_A": 0.014}, "notes_on_the_results": {"warnings": ["The Fermi level has reached r²SCAN's own valence band, whose carriers hold it back, so the barriers are less sure. The edges are read just behind the relaxed atoms."]}, "run_times": ["structure search with the learned potential PET-MAD and D3 (96 atoms): 89 s on 16 vCPUs (Intel Xeon).", "r²SCAN+rVV10 potentials and edges of a bulk crystal in our DFT code (9 atoms): 9 s on 16 vCPUs (AMD EPYC).", "HSE06 band edges of a bulk crystal in our DFT code (9 atoms): 17 s on 16 vCPUs (AMD EPYC).", "r²SCAN+rVV10 relaxation of a slab in our DFT code, 5 runs (42 to 96 atoms): 43 to 720 s each on 16 vCPUs (Intel Xeon).", "r²SCAN+rVV10 single point of a slab in our DFT code, 5 runs (42 to 96 atoms): 51 to 678 s each on 16 vCPUs (Intel Xeon)."]}